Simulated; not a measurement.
{"reaction": "Al(CH3CH(CH3)O)(CH3)2 + SiF(OH)(OSiH3)2 → Al(OSiF(OSiH3)2)(CH3)2 + CH3CH(CH3)OH", "site": "SiF(OH)(OSiH3)2 stands for a silanol beside a fluoride. The surface is silica.", "what": "Exchange. It breaks Al–O and H–O, and makes Al–O and H–O.", "abbreviations": {"CH3CH(CH3)O": "isopropoxide"}, "about": "In area-selective deposition, unwanted growth often starts at a few sites or flaws of the surface that should stay bare. This is one first reaction at such a site, of a precursor, a fragment of one, an inhibitor, a co-reactant or a by-product. The second reactant is a small molecule that stands for one site of a surface, and its other groups only cap the bonds that would go on into the solid. It's free in the gas, so it lacks the solid's stiffness, crowding and neighbouring sites, and a cap that bends round and binds can set a value or a trend. Each molecule is taken as a monomer, though some dimerise, as many of Al's do. The entropies and rates are those of two free molecules, so they don't give a chance of sticking to a surface. The reaction was listed by rule, so the same pair may react faster in another way, and its molecules may never have been made. A complex may be held by a cap, and needn't be the lowest. Formulas show which atoms were joined at the start, and no multiple bonds.", "method": {"program": "PySCF 2.15.1, in Gaussian basis sets with density fitting. Elements beyond Kr have scalar-relativistic core potentials, and lighter ones no relativity.", "search": "The learned potential OrbMol-v2 searched each molecule's shapes, conformers and spins. It sought the path from random guesses with the bonds half made, and by drawing the free molecules together, and followed each saddle down on both sides. Isomers of one complex are taken to interconvert freely.", "structures": "The lowest few forms of each molecule and the lowest path's saddles were relaxed in ωB97X-D3(BJ), in def2-TZVP with def2-SVP on C and H. So were that path's intermediates, and the reactants' complex and the deepest one where the potential binds them by over 34 kJ/mol, in one whole spin. That functional also gave the harmonic vibrations (by finite differences), the dipoles, the Mayer bond orders and the Hirshfeld charges, whose free atoms are spherical, spin-restricted Hartree–Fock ones.", "energies": "Single points on those structures in def2-TZVPD, with no counterpoise correction. ωB97M-V is the main method, and each molecule has the spin that is lowest in it. Open shells are unrestricted, and so is a singlet saddle, pair's complex or molecule with a partly filled d shell, where ωB97X-D3(BJ) finds that lower. Those states were tested for stability only in that functional, from which the others start. The d⁰ molecules of Cr, Ru and Os were tested too, unless a doubt says otherwise, but are taken as open shells only where all four functionals prefer that by 8 kJ/mol or more, since exact exchange favours it. Other singlet molecules are restricted and untested. r²SCAN has no exact exchange, and usually puts barriers too low. Spin–orbit coupling is left out, but for the levels of free O, OH and halogen atoms, which are from separate first-order PBE0 runs in our DFT code.", "CCSD(T)": "On restricted Hartree–Fock orbitals with a frozen core, in def2-TZVPP, plus MP2's change on going to def2-QZVPP. It isn't extrapolated to a complete basis. Transition metals' outer s and p shells, and the d shells of Ga to Br and In to I, are correlated in these valence bases with no counterpoise correction, which overbinds their saddles and complexes (by up to 26 kJ/mol, or 39%, in a few tests in MP2).", "thermal_terms": "Ideal gases at 1 bar, of rigid rotors with unscaled harmonic vibrations, each in one conformer. The entropy of modes under about 100 cm⁻¹ is damped by Grimme's formula. All the methods share these terms.", "rates": "Transition-state theory from the free reactants over each saddle, with Eckart's tunnelling. That is in series with their meeting, as hard spheres 5 Å across, and with the products' parting, by detailed balance with such a meeting (or for a single product, with its falling apart at kT/h). They're forward rates, in the limit of high pressure, with any complex in a steady state. An error of 10 kJ/mol changes one eightfold at 300 °C. The shared entropies' error can be tenfold too, and isn't in the spread."}, "known_errors": ["Against measurements on small molecules, ωB97M-V missed three of our five marks. Its reaction enthalpies are off by 7 kJ/mol on average (8%) in 27 cases with no transition metal, which passed, and by 20 (24%) in 14 with one, which missed. Its 16 rates of abstraction are off threefold on average, which passed. Its 12 other rates are off twentyfold, and their changes between like cases by 106%, which missed. The worst are its only two of transition metals: Ti(NMe2)4 with NH3 is ten million times too slow, for no known reason, and Fe(CO)4 with H2, which changes spin, 20,000 times too fast. Its 20 activation energies are off by 7 kJ/mol (42%), which missed. In that order CCSD(T), which lacks that Ti case, is off by 6%, 16%, elevenfold, eightfold and 21%. Four more cases have no calculated rate. Nearly all the rates are of silanes and germanes, and none is of Mo, W, Ru, Rh or Ir, nor of an exchange between centres, a silylation, an addition to an oxo or a transfer of O.", "DFT refines only the potential's lowest saddle for a stage, unless that fails. ", "No site's model was checked against a measurement on a surface. So a small difference between two sites may be chance."], "molecules": {"Al(CH3CH(CH3)O)(CH3)2": {"spin": "singlet", "reacting_bonds": ["Al–O 1.70 Å, order 1.14"], "charges_e": ["Al +0.61"], "dipole_D": 0.99, "symmetry_number": 1}, "SiF(OH)(OSiH3)2": {"spin": "singlet", "reacting_bonds": ["H–O 0.96 Å, order 0.93"], "dipole_D": 1.27, "symmetry_number": 1}, "Al(OSiF(OSiH3)2)(CH3)2": {"spin": "singlet", "reacting_bonds": ["Al–O 1.73 Å, order 0.98"], "charges_e": ["Al +0.57"], "dipole_D": 2.79, "symmetry_number": 1}, "CH3CH(CH3)OH": {"spin": "singlet", "reacting_bonds": ["H–O 0.96 Å, order 0.98"], "dipole_D": 1.7, "symmetry_number": 1}}, "reaction_enthalpy_at_298_K_kJ_mol": {"ωB97M-V": -32.6, "PW6B95-D3(BJ)": -37.5, "PBE0-D3(BJ)": -36.0, "r²SCAN-D4": -35.1, "CCSD(T)": -29.6, "range": "7.9 kJ/mol, 23% of their mean size", "signs": "agree"}, "of_which_zero_point_kJ_mol": 5.3, "reaction_entropy_at_298_K_J_mol_K": -42.1, "ωB97M-V_reaction_free_energy_at_1_bar_kJ_mol": {"100 °C": -17.7, "200 °C": -14.7, "300 °C": -11.9, "400 °C": -9.1}, "paths": [{"whole_spin": "singlet", "tries": 88, "path": "The lowest found. A lower one may exist.", "stages": [{"no_saddle_in_DFT": "On the potential the free reactants can fall together into the products' complex with no barrier. ωB97X-D3(BJ) single points at 21 places on that approach, from +4 to -168 kJ/mol over those molecules in their lowest spins, rise by 5 kJ/mol, so there may be a barrier of up to about that, but a search from their top found no saddle of this reaction."}], "lowest_complexes_found": [{"what": "the products' complex", "enthalpy_over_the_free_reactants_at_298_K_kJ_mol": {"ωB97M-V": -148.2, "PW6B95-D3(BJ)": -146.8, "PBE0-D3(BJ)": -149.5, "r²SCAN-D4": -150.1, "range": "3.3 kJ/mol, 2% of their mean size", "signs": "agree"}, "entropy_at_298_K_J_mol_K": -231.4, "parting": ["Al–O 1.95 Å, order 0.50", "H–O 2.58 Å, order 0.00"], "forming": ["Al–O 1.76 Å, order 0.89", "H–O 0.98 Å, order 0.89"], "charge_on_the_first_reactants_atoms_e": 0.15}, {"what": "the reactants' complex", "enthalpy_over_the_free_reactants_at_298_K_kJ_mol": {"ωB97M-V": -92.8, "PW6B95-D3(BJ)": -92.7, "PBE0-D3(BJ)": -93.6, "r²SCAN-D4": -94.4, "range": "1.7 kJ/mol, 2% of their mean size", "signs": "agree"}, "entropy_at_298_K_J_mol_K": -247.0, "parting": ["Al–O 1.76 Å, order 0.90", "H–O 1.01 Å, order 0.81"], "forming": ["Al–O 3.18 Å, order 0.04", "H–O 1.62 Å, order 0.14"], "other_bonds_between_the_two": ["Al–O 2.01 Å, order 0.40"], "charge_on_the_first_reactants_atoms_e": -0.08}]}], "doubts": ["Some of these results are doubtful; see the notes after them."], "notes_on_the_results": {"doubts": ["The pair has a bound form at -148 kJ/mol in ωB97M-V, far under both the free reactants and the products. Unless only a cap holds that, the molecule may stay on the site instead, or react in another way.", "In the product the new group has bent back and binds the metal again (Al–H 2.13 Å, order 0.16), which lowers its enthalpy and entropy. A surface may not allow that, unless it's by a neighbouring group of the site itself.", "A stage of the singlet path has no saddle in DFT, and its rate takes that stage to be no bottleneck."]}, "run_times": ["search over shapes, conformers and spins, with the learned potential OrbMol-v2, 4 runs (12 to 22 atoms): 19 to 137 s each on 4 vCPUs (AMD EPYC).", "ωB97X-D3(BJ) relaxations and vibrations, and single points in four functionals, in PySCF, 2 runs (14 to 20 atoms): 726 to 922 s each on 8 vCPUs (AMD EPYC).", "ωB97X-D3(BJ) relaxations and vibrations, and single points in four functionals, in PySCF (22 atoms): 1,777 s on 16 vCPUs (AMD EPYC).", "ωB97X-D3(BJ) relaxations and vibrations, and single points in four functionals, in PySCF (12 atoms): 201 s on 4 vCPUs (AMD EPYC).", "search for a reaction's path, with the learned potential OrbMol-v2 (34 atoms): 1,262 s on 16 vCPUs (AMD EPYC).", "ωB97X-D3(BJ) single points along a path, and a saddle search from its top, in PySCF (34 atoms): 15,697 s on 32 vCPUs (Intel Xeon).", "ωB97X-D3(BJ) relaxation of a complex, its vibrations, and single points in four functionals, in PySCF, 2 runs (34 atoms): 3,662 to 5,004 s each on 32 vCPUs (AMD EPYC).", "CCSD(T) in a triple-zeta basis, and MP2 in that and a quadruple-zeta one, in PySCF, 2 runs (14 to 20 atoms): 1,492 to 2,099 s each on 16 vCPUs (AMD EPYC, Intel Xeon).", "CCSD(T) in a triple-zeta basis, and MP2 in that and a quadruple-zeta one, in PySCF (22 atoms): 6,399 s on 32 vCPUs (AMD EPYC).", "CCSD(T) in a triple-zeta basis, and MP2 in that and a quadruple-zeta one, in PySCF (12 atoms): 253 s on 8 vCPUs (Intel Xeon)."]}